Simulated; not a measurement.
{"material": "Pnma TiSi(001) on Cc Ga₂Se₃(010)", "family": "metals on semiconductors and insulators", "design": {"substrate": "Ga2Se3", "film": "TiSi", "fit": 1}, "method": "One abrupt interface between two stoichiometric slabs in vacuum, at 0 K, with the film strained to the substrate. Indices are on the axes of each space group's standard setting. Each crystal was relaxed beforehand in r²SCAN+rVV10 in VASP. The learned potential PET-MAD ranked its faces and endings, and with D3 chose the arrangement, and but for magnetic metals and some other magnets set the film's thinning and inner displacements and each slab's far face, which DFT holds as they are. r²SCAN+rVV10 in our DFT code (PAW, 480 eV, dipole correction) relaxed up to 6 Å on each side of the interface, and the same atoms of each slab alone, for up to three pairs of endings. The values are those of the pair with the highest work of separation less the cost of its two cuts, which is the potential's less what the bare slabs gain in DFT. Band edges are those of the unstrained bulk crystals in HSE06, plus any spin–orbit shift from r²SCAN in VASP, lined up by the atoms' potentials in each slab's middle, and followed to the interface along any field there.", "check_against_measurements": {"summary": "The barriers were compared with published measurements on 249 pairs, whatever face was measured and with a pair's two barriers related by its measured gap, and were 0.45 eV off for electrons and 0.53 for holes (root mean square), with the largest misses on wide gaps. Their differences between two substrates under one metal beat predicting none, though for electrons only narrowly without the gaps of over 5 eV, but those between two metals on one substrate didn't: they were 0.44 eV off against 0.38, though 70% of those measured at 0.2 eV or more had the right sign. The works were compared with those of 62 pairs, mostly from liquid drops on ceramics or glass and then raised by 28% (the median by which the solid metals' calculated surface energies exceed their liquids' measured surface tensions), and were 0.76 J/m² too high on average, most of all on nitrides, SiC and diamond, and their differences were worse than predicting none (1.04 against 0.54 J/m²). The dipole is unchecked. Where two metals' barriers were calculated to differ by 0.65 eV or more, the measured difference was typically a third of that, so a ranking of metals is the calculation's, and may not hold in real contacts. The 25 electron barriers that were calculated at 0.6 eV or less, with 1.5 eV or more for holes, were 0.5 eV too low on average. About a fifth of the library was added after this comparison: most of its magnets, ordered alloys and semimetals, every crystal of over 24 atoms, and those with Pr, Nd or a noble gas. Eleven electron barriers with those metals, seven of them Cr's, were then 0.77 eV off, or 0.43 without Cr on BN, which was 2.2 eV too low. Three more were stopped unfinished.", "properties": {"electron barrier": {"bar": "missed, with an error in a change of substrate of 0.63 eV, against a bar of 0.40 and 1.31 for predicting no change", "least_change_taken_as_resolved": "0.65 eV"}, "hole barrier": {"bar": "missed, with an error in a change of substrate of 0.80 eV, against a bar of 0.40 and 1.71 for predicting no change", "least_change_taken_as_resolved": "0.8 eV"}}, "failed": {"a barrier's change between two metals on one substrate": "an error of 0.44 eV, against a bar of 0.40 and 0.38 for predicting no change", "work of separation": "an error in a change of 1.04 J/m², against a bar of 0.45 and 0.54 for predicting no change"}}, "known_limit": "Against measurements of liquid metals on crystals with a gap, this method's works of separation did worse than predicting no change. They are those of ideal, clean faces, and can be many times the measured ones, above all on diamond, SiC and nitrides. Our DFT code often warns that a k-mesh, which is shifted off Γ, lacks the crystal's symmetry. For 107 bulk crystals with that warning, the HSE06 gaps were within 0.1 eV of VASP's. Its effect on the slabs is untested.", "warnings": ["Nothing tests how far the two crystals would react in time, or whether this interface could be grown. Other faces, endings or oxygen contents can give very different values."], "caution": "Some of these results are doubtful; see the notes after them.", "substrate": {"formula": "Ga2Se3", "space_group": "Cc", "lattice_lengths_A": [6.68, 11.665, 6.658], "face": "(010)", "cells_in_the_ending": 1, "outer_planes_before_relaxing": "GaSe₂, Ga₂Se₂ at 2.0 Å", "on_the_relaxed_bare_face": "each element's outermost atom lies at a depth of 0.0 Å for Se and 0.6 Å for Ga", "hse06_gap_eV": 2.06, "r2scan_rvv10_gap_without_spin_orbit_coupling_eV": 1.6, "spin_orbit_coupling_included": true, "bare_ionisation_energy_eV": 5.8, "bare_electron_affinity_eV": 3.75}, "film": {"formula": "TiSi", "space_group": "Pnma", "lattice_lengths_A": [6.5, 3.627, 4.988], "face": "(001)", "cells_in_the_ending": 1, "outer_planes_before_relaxing": "TiSi, TiSi at 1.2 Å, TiSi at 2.5 Å", "on_the_relaxed_bare_face": "each element's outermost atom lies at a depth of 0.0 Å for Si and 0.1 Å for Ti", "note": "The lattice lengths are the unstrained crystal's, and the bare levels the strained film's.", "bare_work_function_eV": 4.03}, "fit": "5 cells of TiSi(001) on 3 of Ga₂Se₃(010), with [100] along [100], in 126.4 Å² and 220 atoms; the film is strained by +4.6% and +2.5% in the plane and −1.5% along its normal", "values": {"electron_barrier_eV": 0.68, "hole_barrier_eV": 1.38, "work_of_separation_J_per_m2": 1.13, "shortest_distance_across_A": 2.34, "interface_dipole_eV": -0.4}, "standard_errors": {}, "definitions": {"electron_barrier_eV": "The substrate's conduction edge less the Fermi level.", "hole_barrier_eV": "The Fermi level less the substrate's valence edge.", "work_of_separation_J_per_m2": "The energy to part the interface into two relaxed slabs, with the film still strained.", "shortest_distance_across_A": "The shortest distance between an atom of the substrate and one of the film.", "interface_dipole_eV": "How far joining raises the film's levels against the substrate's, from where a common vacuum level puts them."}, "search": ["the learned potential PET-MAD, with D3's dispersion, relaxed 32 placings, and has a work of separation of 1.27 J/m² for this one", "Ga₂Se₃ ends, before relaxing and in one cell of its face, in GaSe₂, Ga₂Se₂ at 2.0 Å", "TiSi ends, before relaxing and in one cell of its face, in TiSi, TiSi at 1.2 Å, TiSi at 2.5 Å"], "other_endings": [], "bonding": "shortest distance across 2.34 Å (Si–Se, the film's atom first); contacts within 1.17 times their covalent radii and 0.7 Å of both atoms' shortest: Si–Se 2.4 per nm² at 2.34–2.69 Å, Si–Ga 1.6 per nm² at 2.39–2.62 Å, Ti–Se 7.1 per nm² at 2.49–2.99 Å, Ti–Ga 2.4 per nm² at 2.60–2.79 Å", "structure": {"cell_A": [[-2.142, 6.327, 0.0], [-17.831, -6.327, 0.0], [0.0, 0.0, 48.0]], "symbols": "Se Se Ga Se Ga Ga Se Ga Se Se Se Se Ga Se Ga Ga Se Ga Se Se Se Se Ga Se Ga Ga Se Ga Se Se Se Se Ga Se Ga Ga Se Ga Se Se Se Se Ga Se Ga Ga Se Ga Se Se Se Se Ga Se Ga Ga Se Ga Se Se Se Se Ga Se Ga Ga Se Ga Se Se Se Se Ga Se Ga Ga Se Ga Se Se Se Se Ga Se Ga Ga Se Ga Se Se Se Se Ga Se Ga Ga Se Ga Se Se Se Se Ga Se Ga Ga Se Ga Se Se Se Se Ga Se Ga Ga Se Ga Se Se Ti Si Si Ti Ti Si Si Ti Ti Si Si Ti Ti Si Si Ti Ti Si Si Ti Ti Si Si Ti Ti Si Si Ti Ti Si Si Ti Ti Si Si Ti Ti Si Si Ti Ti Si Si Ti Ti Si Si Ti Ti Si Si Ti Ti Si Si Ti Ti Si Si Ti Ti Si Si Ti Ti Si Si Ti Ti Si Si Ti Ti Si Si Ti Ti Si Si Ti Ti Si Si Ti Ti Si Si Ti Ti Si Si Ti Ti Si Si Ti Ti Si Si Ti", "substrate_atoms": 120, "positions_from_the_learned_potential_A": [[-8.97, -0.99, 6.88], [-13.2, 2.29, 7.03], [-7.02, 0.07, 7.49], [-10.02, 2.24, 8.86], [-7.71, 2.98, 8.97], [-9.89, -0.25, 8.95], [-12.26, -0.92, 9.15], [-11.05, 3.16, 10.89], [-8.83, -0.83, 10.96], [-13.27, 2.11, 10.98], [-9.95, 2.11, 12.82], [-12.12, -0.83, 12.84], [-7.74, 3.17, 12.89], [-8.96, -0.9, 14.7], [-6.62, -0.19, 14.78], [-11.02, 2.97, 14.85], [-13.36, 2.26, 14.93], [-9.99, 0.0, 16.74], [-9.87, 2.33, 16.79], [-12.21, -1.05, 16.81], [-8.88, -1.05, 18.66], [-13.19, 2.33, 18.68], [-6.66, 0.0, 18.72], [-10.03, 2.26, 20.54], [-7.69, 2.97, 20.61], [-9.95, -0.19, 20.68], [-12.29, -0.9, 20.76], [-8.92, -3.16, 22.58], [-8.79, -0.83, 22.62], [-13.28, 2.11, 22.64], [-9.85, 1.93, 24.38], [-12.01, -0.8, 24.58], [-7.72, 3.13, 24.55], [-8.91, -1.49, 26.82], [-6.73, -0.39, 26.53], [-10.83, 2.49, 26.49], [-13.27, 2.26, 26.58], [-9.42, -2.09, 29.19], [-9.63, 1.2, 28.35], [-12.74, -0.61, 28.63], [-4.46, 5.34, 6.88], [-6.54, 2.29, 7.03], [-0.37, 0.07, 7.49], [-3.37, 2.24, 8.86], [-1.06, 2.98, 8.97], [-3.24, -0.25, 8.95], [-5.6, -0.92, 9.15], [-4.39, 3.16, 10.89], [-4.31, 5.49, 10.96], [-6.62, 2.11, 10.98], [-3.29, 2.11, 12.82], [-5.47, -0.83, 12.84], [-1.08, 3.17, 12.89], [-4.45, 5.43, 14.7], [-2.1, 6.13, 14.78], [-4.36, 2.97, 14.85], [-6.71, 2.26, 14.93], [-3.34, 0.0, 16.74], [-3.21, 2.33, 16.79], [-5.55, -1.05, 16.81], [-4.36, 5.27, 18.66], [-6.54, 2.33, 18.68], [-0.01, 0.0, 18.72], [-3.38, 2.26, 20.54], [-1.03, 2.97, 20.61], [-3.29, -0.19, 20.68], [-5.63, -0.9, 20.76], [-4.41, 3.17, 22.58], [-4.28, 5.5, 22.62], [-6.62, 2.11, 22.64], [-3.31, 2.07, 24.47], [-5.57, -0.87, 24.58], [-1.12, 3.2, 24.55], [-4.62, 5.35, 26.6], [-2.29, 6.12, 26.55], [-4.45, 2.94, 26.45], [-6.77, 2.17, 26.58], [-3.38, -0.45, 28.93], [-3.0, 2.02, 28.09], [-5.95, -0.59, 28.79], [-15.63, -0.99, 6.88], [-17.71, -4.04, 7.03], [-13.68, 0.07, 7.49], [-14.54, -4.09, 8.86], [-12.23, -3.35, 8.97], [-16.55, -0.25, 8.95], [-18.92, -0.92, 9.15], [-15.56, -3.16, 10.89], [-15.49, -0.83, 10.96], [-17.79, -4.22, 10.98], [-14.47, -4.22, 12.82], [-18.78, -0.83, 12.84], [-12.25, -3.16, 12.89], [-15.62, -0.9, 14.7], [-13.28, -0.19, 14.78], [-15.54, -3.36, 14.85], [-17.88, -4.06, 14.93], [-16.65, 0.0, 16.74], [-14.38, -3.99, 16.79], [-18.87, -1.05, 16.81], [-15.54, -1.05, 18.66], [-17.71, -3.99, 18.68], [-13.32, 0.0, 18.72], [-14.55, -4.06, 20.54], [-12.21, -3.36, 20.61], [-16.61, -0.19, 20.68], [-18.95, -0.9, 20.76], [-15.58, -3.16, 22.58], [-15.45, -0.83, 22.62], [-17.8, -4.22, 22.64], [-14.45, -4.11, 24.52], [-18.94, -0.79, 24.6], [-12.19, -3.12, 24.55], [-15.76, -0.66, 26.2], [-13.4, -0.13, 26.31], [-15.61, -3.1, 26.4], [-17.86, -3.97, 26.62], [-16.49, 0.35, 28.34], [-14.2, -3.54, 28.27], [-18.84, -0.48, 28.63], [-13.49, -4.39, 41.04], [-12.25, -2.18, 41.12], [-13.29, 0.93, 40.23], [-14.48, -1.5, 40.04], [-11.91, -3.13, 38.73], [-15.25, 0.82, 38.72], [-14.19, -2.33, 37.66], [-13.0, 0.05, 37.63], [-13.42, -4.61, 36.33], [-12.23, -2.22, 36.26], [-13.3, 0.94, 35.23], [-14.49, -1.45, 35.16], [-11.93, -3.13, 33.88], [-15.26, 0.82, 33.8], [-14.19, -2.4, 32.78], [-12.99, 0.0, 32.73], [-13.44, -4.69, 31.4], [-12.24, -2.29, 31.4], [-13.36, 0.99, 30.36], [-14.46, -1.57, 30.31], [-9.92, -3.13, 41.04], [-8.68, -0.91, 41.12], [-9.73, 2.19, 40.23], [-10.91, -0.23, 40.04], [-8.35, -1.87, 38.73], [-11.69, 2.08, 38.72], [-10.62, -1.06, 37.66], [-9.43, 1.32, 37.63], [-9.85, -3.35, 36.33], [-8.66, -0.95, 36.26], [-9.73, 2.21, 35.23], [-10.92, -0.16, 35.16], [-8.35, -1.82, 33.86], [-11.7, 2.11, 33.8], [-10.62, -1.06, 32.79], [-9.44, 1.35, 32.66], [-9.91, -3.36, 31.4], [-8.63, -0.88, 31.39], [-9.8, 2.47, 30.3], [-10.91, -0.04, 30.36], [-6.35, -1.86, 41.04], [-5.12, 0.36, 41.12], [-6.16, 3.46, 40.23], [-7.34, 1.03, 40.04], [-4.78, -0.6, 38.73], [-8.12, 3.35, 38.72], [-7.06, 0.2, 37.66], [-5.87, 2.58, 37.63], [-6.28, -2.08, 36.33], [-5.09, 0.31, 36.26], [-6.17, 3.48, 35.23], [-7.36, 1.11, 35.17], [-4.8, -0.58, 33.9], [-8.13, 3.39, 33.77], [-7.04, 0.25, 32.78], [-5.85, 2.59, 32.78], [-6.2, -1.99, 31.31], [-5.05, 0.37, 31.42], [-6.12, 3.45, 30.34], [-7.28, 1.18, 30.29], [-2.79, -0.6, 41.04], [-1.55, 1.62, 41.12], [-2.59, 4.72, 40.23], [-3.78, 2.3, 40.04], [-1.22, 0.66, 38.73], [-4.55, 4.61, 38.72], [-3.49, 1.47, 37.66], [-2.3, 3.85, 37.63], [-2.72, -0.82, 36.33], [-1.53, 1.58, 36.26], [-2.6, 4.74, 35.23], [-3.79, 2.37, 35.19], [-1.21, 0.67, 33.89], [-4.56, 4.64, 33.83], [-3.47, 1.46, 32.85], [-2.27, 3.78, 32.83], [-2.74, -0.87, 31.44], [-1.52, 1.5, 31.33], [-2.73, 4.68, 30.52], [-3.8, 2.43, 30.4], [-17.05, -5.66, 41.04], [-15.81, -3.44, 41.12], [-16.86, -0.34, 40.23], [-18.04, -2.76, 40.04], [-15.48, -4.4, 38.73], [-18.82, -0.45, 38.72], [-17.76, -3.59, 37.66], [-16.56, -1.22, 37.63], [-16.98, -5.88, 36.33], [-15.79, -3.49, 36.26], [-16.86, -0.32, 35.23], [-18.05, -2.71, 35.16], [-15.51, -4.4, 33.87], [-18.82, -0.44, 33.8], [-17.76, -3.64, 32.76], [-16.54, -1.32, 32.83], [-16.99, -6.0, 31.35], [-15.86, -3.59, 31.3], [-16.76, -0.51, 30.54], [-18.26, -2.65, 30.29]], "relaxed_positions_A": [[-8.97, -0.99, 6.88], [-13.2, 2.29, 7.03], [-7.02, 0.07, 7.49], [-10.02, 2.24, 8.86], [-7.71, 2.98, 8.97], [-9.89, -0.25, 8.95], [-12.26, -0.92, 9.15], [-11.05, 3.16, 10.89], [-8.83, -0.83, 10.96], [-13.27, 2.11, 10.98], [-9.95, 2.11, 12.82], [-12.12, -0.83, 12.84], [-7.74, 3.17, 12.89], [-8.96, -0.9, 14.7], [-6.62, -0.19, 14.78], [-11.02, 2.97, 14.85], [-13.36, 2.26, 14.93], [-9.99, 0.0, 16.74], [-9.87, 2.33, 16.79], [-12.21, -1.05, 16.81], [-8.88, -1.05, 18.66], [-13.19, 2.33, 18.68], [-6.66, 0.0, 18.72], [-10.03, 2.26, 20.54], [-7.69, 2.97, 20.61], [-9.95, -0.19, 20.68], [-12.29, -0.9, 20.76], [-8.92, -3.16, 22.58], [-8.79, -0.83, 22.62], [-13.28, 2.11, 22.64], [-9.86, 1.94, 24.36], [-12.01, -0.8, 24.58], [-7.74, 3.14, 24.54], [-8.9, -1.48, 26.8], [-6.72, -0.39, 26.52], [-10.83, 2.49, 26.49], [-13.28, 2.24, 26.56], [-9.35, -2.07, 29.2], [-9.64, 1.18, 28.32], [-12.77, -0.62, 28.63], [-4.46, 5.34, 6.88], [-6.54, 2.29, 7.03], [-0.37, 0.07, 7.49], [-3.37, 2.24, 8.86], [-1.06, 2.98, 8.97], [-3.24, -0.25, 8.95], [-5.6, -0.92, 9.15], [-4.39, 3.16, 10.89], [-4.31, 5.49, 10.96], [-6.62, 2.11, 10.98], [-3.29, 2.11, 12.82], [-5.47, -0.83, 12.84], [-1.08, 3.17, 12.89], [-4.45, 5.43, 14.7], [-2.1, 6.13, 14.78], [-4.36, 2.97, 14.85], [-6.71, 2.26, 14.93], [-3.34, 0.0, 16.74], [-3.21, 2.33, 16.79], [-5.55, -1.05, 16.81], [-4.36, 5.27, 18.66], [-6.54, 2.33, 18.68], [-0.01, 0.0, 18.72], [-3.38, 2.26, 20.54], [-1.03, 2.97, 20.61], [-3.29, -0.19, 20.68], [-5.63, -0.9, 20.76], [-4.41, 3.17, 22.58], [-4.28, 5.5, 22.62], [-6.62, 2.11, 22.64], [-3.32, 2.08, 24.46], [-5.58, -0.86, 24.53], [-1.13, 3.18, 24.57], [-4.67, 5.36, 26.56], [-2.33, 6.06, 26.55], [-4.5, 2.96, 26.43], [-6.8, 2.17, 26.56], [-3.39, -0.4, 28.95], [-3.06, 2.06, 28.06], [-5.97, -0.58, 28.77], [-15.63, -0.99, 6.88], [-17.71, -4.04, 7.03], [-13.68, 0.07, 7.49], [-14.54, -4.09, 8.86], [-12.23, -3.35, 8.97], [-16.55, -0.25, 8.95], [-18.92, -0.92, 9.15], [-15.56, -3.16, 10.89], [-15.49, -0.83, 10.96], [-17.79, -4.22, 10.98], [-14.47, -4.22, 12.82], [-18.78, -0.83, 12.84], [-12.25, -3.16, 12.89], [-15.62, -0.9, 14.7], [-13.28, -0.19, 14.78], [-15.54, -3.36, 14.85], [-17.88, -4.06, 14.93], [-16.65, 0.0, 16.74], [-14.38, -3.99, 16.79], [-18.87, -1.05, 16.81], [-15.54, -1.05, 18.66], [-17.71, -3.99, 18.68], [-13.32, 0.0, 18.72], [-14.55, -4.06, 20.54], [-12.21, -3.36, 20.61], [-16.61, -0.19, 20.68], [-18.95, -0.9, 20.76], [-15.58, -3.16, 22.58], [-15.45, -0.83, 22.62], [-17.8, -4.22, 22.64], [-14.45, -4.13, 24.5], [-18.95, -0.81, 24.61], [-12.2, -3.12, 24.55], [-15.77, -0.71, 26.17], [-13.43, -0.16, 26.3], [-15.6, -3.14, 26.43], [-17.87, -4.03, 26.61], [-16.55, 0.29, 28.31], [-14.14, -3.6, 28.25], [-18.91, -0.53, 28.67], [-13.48, -4.39, 41.07], [-12.25, -2.17, 41.16], [-13.29, 0.93, 40.27], [-14.47, -1.49, 40.08], [-11.91, -3.13, 38.76], [-15.25, 0.82, 38.75], [-14.19, -2.32, 37.7], [-13.0, 0.06, 37.67], [-13.41, -4.61, 36.37], [-12.22, -2.21, 36.29], [-13.3, 0.95, 35.26], [-14.49, -1.44, 35.19], [-11.92, -3.12, 33.9], [-15.24, 0.82, 33.82], [-14.18, -2.39, 32.81], [-12.98, -0.01, 32.77], [-13.46, -4.64, 31.43], [-12.23, -2.26, 31.37], [-13.36, 1.0, 30.4], [-14.49, -1.49, 30.34], [-9.92, -3.12, 41.07], [-8.68, -0.9, 41.16], [-9.72, 2.2, 40.27], [-10.91, -0.23, 40.08], [-8.35, -1.86, 38.76], [-11.68, 2.09, 38.75], [-10.62, -1.06, 37.7], [-9.43, 1.32, 37.67], [-9.85, -3.34, 36.37], [-8.66, -0.95, 36.29], [-9.73, 2.22, 35.26], [-10.92, -0.17, 35.19], [-8.35, -1.83, 33.88], [-11.69, 2.11, 33.81], [-10.61, -1.07, 32.8], [-9.44, 1.34, 32.71], [-9.88, -3.32, 31.42], [-8.62, -0.85, 31.4], [-9.78, 2.39, 30.32], [-10.93, -0.08, 30.37], [-6.35, -1.86, 41.07], [-5.11, 0.36, 41.16], [-6.16, 3.46, 40.27], [-7.34, 1.04, 40.08], [-4.78, -0.6, 38.76], [-8.12, 3.35, 38.75], [-7.05, 0.21, 37.7], [-5.86, 2.59, 37.67], [-6.28, -2.08, 36.37], [-5.09, 0.32, 36.29], [-6.16, 3.48, 35.26], [-7.36, 1.11, 35.2], [-4.79, -0.59, 33.91], [-8.13, 3.39, 33.79], [-7.03, 0.23, 32.82], [-5.84, 2.58, 32.81], [-6.21, -2.0, 31.35], [-5.05, 0.38, 31.43], [-6.12, 3.45, 30.37], [-7.25, 1.17, 30.29], [-2.78, -0.59, 41.07], [-1.55, 1.63, 41.16], [-2.59, 4.73, 40.27], [-3.78, 2.3, 40.08], [-1.21, 0.67, 38.76], [-4.55, 4.62, 38.75], [-3.49, 1.47, 37.7], [-2.3, 3.85, 37.67], [-2.72, -0.81, 36.37], [-1.53, 1.58, 36.29], [-2.6, 4.75, 35.26], [-3.79, 2.38, 35.22], [-1.2, 0.67, 33.9], [-4.55, 4.64, 33.83], [-3.44, 1.45, 32.86], [-2.24, 3.81, 32.83], [-2.75, -0.85, 31.45], [-1.52, 1.56, 31.32], [-2.72, 4.72, 30.51], [-3.81, 2.44, 30.39], [-17.05, -5.65, 41.07], [-15.81, -3.44, 41.16], [-16.86, -0.33, 40.27], [-18.04, -2.76, 40.08], [-15.48, -4.39, 38.76], [-18.82, -0.44, 38.75], [-17.75, -3.59, 37.7], [-16.56, -1.21, 37.67], [-16.98, -5.87, 36.37], [-15.79, -3.48, 36.29], [-16.86, -0.32, 35.26], [-18.06, -2.71, 35.2], [-15.48, -4.4, 33.89], [-18.81, -0.43, 33.82], [-17.74, -3.65, 32.81], [-16.53, -1.32, 32.87], [-16.97, -5.93, 31.41], [-15.86, -3.52, 31.31], [-16.77, -0.44, 30.58], [-18.22, -2.6, 30.38]], "largest_force_eV_per_A": 0.022}, "notes_on_the_results": {"warnings": ["The joined cell has rearranged, moving an atom of Ga in Ga₂Se₃ by 2.3 Å, and another search could end elsewhere.", "The crystals have begun to react or mix, and the values include that. These atoms have lost at least half of their shortest bonds to their own crystal, and are bonded to the other: 1 Ga of Ga₂Se₃ (from Se to Ti) and 2 Se of Ga₂Se₃ (from Ga to Si)."]}, "run_times": ["structure search with the learned potential PET-MAD and D3 (220 atoms): 434 s on 16 vCPUs (AMD EPYC).", "r²SCAN+rVV10 potentials and edges of a bulk crystal in our DFT code (10 atoms): 39 s on 16 vCPUs (AMD EPYC).", "HSE06 band edges of a bulk crystal in our DFT code (10 atoms): 19 s on 16 vCPUs (AMD EPYC).", "r²SCAN+rVV10 relaxation of a slab in our DFT code (220 atoms): 1,171 s on 60 vCPUs (Intel Xeon).", "r²SCAN+rVV10 single point of a slab in our DFT code (220 atoms): 573 s on 60 vCPUs (Intel Xeon).", "r²SCAN+rVV10 relaxation of a slab in our DFT code, 2 runs (100 to 120 atoms): 143 to 406 s each on 16 vCPUs (AMD EPYC, Intel Xeon).", "r²SCAN+rVV10 single point of a slab in our DFT code, 2 runs (100 to 120 atoms): 197 to 367 s each on 16 vCPUs (Intel Xeon)."]}